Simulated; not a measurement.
{"material": "Cmc2₁ Ag₂GeS₃(100) on R-3m Cs₂O(0001)", "family": "junctions of semiconductors and insulators", "design": {"substrate": "Cs2O", "film": "Ag2GeS3", "fit": 1}, "method": "One abrupt interface between two stoichiometric slabs in vacuum, at 0 K, with the film strained to the substrate. Indices are on the axes of each space group's standard setting. Each crystal was relaxed beforehand in r²SCAN+rVV10 in VASP. The learned potential PET-MAD ranked its faces and endings, and with D3 chose the arrangement, and but for magnetic metals and some other magnets set the film's thinning and inner displacements and each slab's far face, which DFT holds as they are. r²SCAN+rVV10 in our DFT code (PAW, 480 eV, dipole correction) relaxed up to 6 Å on each side of the interface, and the same atoms of each slab alone, for up to three pairs of endings. The values are those of the pair with the highest work of separation less the cost of its two cuts, which is the potential's less what the bare slabs gain in DFT. Band edges are those of the unstrained bulk crystals in HSE06, plus any spin–orbit shift from r²SCAN in VASP, lined up by the atoms' potentials in each slab's middle, and followed to the interface along any field there.", "check_against_measurements": {"summary": "The valence offsets were compared with published measurements on 103 pairs, whatever face was measured, and the conduction offsets on 40, many of them derived from measured gaps. They were 0.91 and 0.93 eV off (root mean square). Half of the valence offsets were within 0.38 eV, but 19 missed by over 1 eV, and the worst by 3.9 eV. Sorted afterwards, those with a face that is said to be made neutral by a partly filled plane, or with a warning of a field, did no better than predicting no change, and those with a gap of over 6 eV were about 1.2 eV off. The work and the dipole are unchecked. About a fifth of the library was added after this comparison: most of its magnets, ordered alloys and semimetals, every crystal of over 24 atoms, and those with Pr, Nd or a noble gas.", "properties": {"valence offset": {"bar": "missed, with a mean error in a change of 0.92 eV, against a bar of 0.35 and 1.76 for predicting no change", "least_change_taken_as_resolved": "0.95 eV"}, "conduction offset": {"bar": "missed, with a mean error in a change of 0.70 eV, against a bar of 0.35 and 1.42 for predicting no change", "least_change_taken_as_resolved": "0.95 eV"}}}, "known_limit": "Our DFT code often warns that a k-mesh, which is shifted off Γ, lacks the crystal's symmetry. For 107 bulk crystals with that warning, the HSE06 gaps were within 0.1 eV of VASP's. Its effect on the slabs is untested.", "warnings": ["Nothing tests how far the two crystals would react in time, or whether this interface could be grown. Other faces, endings or oxygen contents can give very different values."], "caution": "Some of these results are doubtful; see the notes after them.", "substrate": {"formula": "Cs2O", "space_group": "R-3m", "lattice_lengths_A": [4.155, 4.155, 19.272], "face": "(0001)", "cells_in_the_ending": 1, "outer_planes_before_relaxing": "Cs, O at 1.5 Å", "on_the_relaxed_bare_face": "each element's outermost atom lies at a depth of 0.0 Å for Cs and 1.5 Å for O", "hse06_gap_eV": 2.27, "r2scan_rvv10_gap_without_spin_orbit_coupling_eV": 1.58, "spin_orbit_coupling_included": true, "bare_ionisation_energy_eV": 2.23, "bare_electron_affinity_eV": -0.04}, "film": {"formula": "Ag2GeS3", "space_group": "Cmc2_1", "lattice_lengths_A": [11.71, 6.995, 6.43], "face": "(100)", "cells_in_the_ending": 1, "outer_planes_before_relaxing": "Ag₂S₂, Ge₂S₂ at 1.8 Å", "on_the_relaxed_bare_face": "each element's outermost atom lies at a depth of 0.0 Å for S, 0.7 Å for Ag and 1.9 Å for Ge", "note": "The lattice lengths are the unstrained crystal's, and the bare levels the strained film's.", "hse06_gap_eV": 1.62, "r2scan_rvv10_gap_without_spin_orbit_coupling_eV": 0.92, "spin_orbit_coupling_included": true, "bare_ionisation_energy_eV": 6.19, "bare_electron_affinity_eV": 4.57}, "fit": "2 cells of Ag₂GeS₃(100) on 6 of Cs₂O(0001), with [010] along [10-10], in 89.7 Å² and 150 atoms; the film is strained by +2.9% and −3.1% in the plane and −0.1% along its normal", "values": {"valence_offset_eV": -1.2, "conduction_offset_eV": -1.84, "work_of_separation_J_per_m2": 0.39, "shortest_distance_across_A": 3.47, "interface_dipole_eV": 2.76, "alignment": "staggered (type II), with the lower conduction edge in Ag₂GeS₃ and the higher valence edge in Cs₂O"}, "standard_errors": {"valence_offset_eV": 0.2, "conduction_offset_eV": 0.2, "interface_dipole_eV": 0.2}, "definitions": {"valence_offset_eV": "The film's valence edge less the substrate's.", "conduction_offset_eV": "The film's conduction edge less the substrate's.", "work_of_separation_J_per_m2": "The energy to part the interface into two relaxed slabs, with the film still strained.", "shortest_distance_across_A": "The shortest distance between an atom of the substrate and one of the film.", "interface_dipole_eV": "How far joining raises the film's levels against the substrate's, from where a common vacuum level puts them.", "standard_errors": "Rough allowances for tied endings, a field in a slab, charge in r²SCAN's bands or a semimetal's gap on the k-mesh. They aren't statistical, and leave out the method's own error."}, "search": ["the learned potential PET-MAD, with D3's dispersion, relaxed 32 placings, and has a work of separation of 0.56 J/m² for this one", "Cs₂O ends, before relaxing and in one cell of its face, in Cs, O at 1.5 Å", "Ag₂GeS₃ ends, before relaxing and in one cell of its face, in Ag₂S₂, Ge₂S₂ at 1.8 Å"], "other_endings": [], "bonding": "shortest distance across 3.47 Å (S–Cs, the film's atom first); contacts within 1.17 times their covalent radii and 0.7 Å of both atoms' shortest: S–Cs 11.1 per nm² at 3.47–4.04 Å, Ag–Cs 4.5 per nm² at 3.80–4.37 Å", "structure": {"cell_A": [[0.0, 7.196, 0.0], [-12.464, 0.0, 0.0], [0.0, 0.0, 53.76]], "symbols": "Cs O Cs Cs O Cs Cs O Cs Cs O Cs Cs O Cs Cs O Cs Cs O Cs Cs O Cs Cs O Cs Cs O Cs Cs O Cs Cs O Cs Cs O Cs Cs O Cs Cs O Cs Cs O Cs Cs O Cs Cs O Cs S S Ag Ag Ge Ge S S Ag Ag S S S S Ag Ag Ge Ge S S Ag Ag S S S S Ag Ag Ge Ge S S Ag Ag S S S S Ag Ag Ge Ge S S Ag Ag S S S S Ag Ag Ge Ge S S Ag Ag S S S S Ag Ag Ge Ge S S Ag Ag S S S S Ag Ag Ge Ge S S Ag Ag S S S S Ag Ag Ge Ge S S Ag Ag S S", "substrate_atoms": 54, "positions_from_the_learned_potential_A": [[-6.23, 3.6, 6.96], [-8.31, 2.41, 8.51], [-6.22, 1.2, 9.97], [-8.31, 2.4, 13.29], [-6.23, 1.2, 14.81], [-8.31, 0.0, 16.32], [-6.22, 1.11, 19.44], [-8.32, 7.17, 20.89], [-8.22, 2.36, 22.41], [-8.3, 0.0, 6.96], [-10.39, 6.01, 8.51], [-8.3, 4.8, 9.97], [-10.39, 6.0, 13.29], [-8.31, 4.8, 14.81], [-10.39, 3.6, 16.32], [-8.36, 4.81, 19.44], [-10.38, 3.61, 20.89], [-10.36, 6.02, 22.6], [-2.07, 3.6, 6.96], [-4.16, 2.41, 8.51], [-2.07, 1.2, 9.97], [-4.15, 2.4, 13.29], [-2.08, 1.2, 14.81], [-4.15, 0.0, 16.32], [-2.1, 1.19, 19.52], [-4.18, 7.2, 20.95], [-4.2, 2.43, 22.44], [-4.15, 0.0, 6.96], [-6.23, 6.01, 8.51], [-4.15, 4.8, 9.97], [-6.23, 6.0, 13.29], [-4.15, 4.8, 14.81], [-6.23, 3.6, 16.32], [-4.12, 4.85, 19.45], [-6.22, 3.57, 20.67], [-6.26, 5.9, 22.48], [-10.38, 3.6, 6.96], [-0.0, 2.41, 8.51], [-10.38, 1.2, 9.97], [-0.0, 2.4, 13.29], [-10.39, 1.2, 14.81], [-12.46, 0.0, 16.32], [-10.42, 1.19, 19.52], [-0.04, 0.05, 20.94], [-0.02, 2.52, 22.52], [-12.46, 0.0, 6.96], [-2.08, 6.01, 8.51], [-12.46, 4.8, 9.97], [-2.08, 6.0, 13.29], [-0.0, 4.8, 14.81], [-2.08, 3.6, 16.32], [-0.01, 4.86, 19.52], [-2.08, 3.64, 20.85], [-2.1, 6.07, 22.62], [-6.1, 4.24, 46.8], [-9.21, 0.23, 46.8], [-8.28, 5.26, 46.16], [-11.39, 6.41, 46.16], [-8.65, 1.15, 44.92], [-5.53, 3.32, 44.92], [-6.35, 1.19, 44.86], [-9.46, 3.28, 44.86], [-11.67, 6.7, 43.06], [-8.55, 4.97, 43.06], [-9.22, 0.14, 43.06], [-6.1, 4.32, 43.06], [-5.98, 0.83, 40.9], [-9.1, 3.64, 40.9], [-8.49, 1.21, 40.85], [-11.6, 3.26, 40.85], [-8.61, 4.68, 39.05], [-5.5, 6.99, 39.05], [-6.31, 4.85, 39.05], [-9.42, 6.82, 39.06], [-11.61, 3.26, 37.26], [-8.48, 1.21, 37.26], [-9.1, 3.64, 37.21], [-5.98, 0.83, 37.21], [-5.98, 4.43, 35.05], [-9.1, 0.04, 35.05], [-8.49, 4.81, 35.0], [-11.6, 6.86, 35.0], [-8.61, 1.08, 33.21], [-5.5, 3.39, 33.21], [-6.31, 1.25, 33.2], [-9.42, 3.22, 33.21], [-11.61, 6.86, 31.41], [-8.48, 4.81, 31.41], [-9.1, 0.04, 31.36], [-5.98, 4.43, 31.36], [-6.03, 0.76, 29.17], [-9.14, 3.72, 29.19], [-8.49, 1.34, 29.27], [-11.56, 3.04, 29.32], [-8.6, 4.73, 27.34], [-5.49, 6.98, 27.31], [-6.3, 4.85, 27.28], [-9.4, 6.86, 27.42], [-11.38, 2.77, 26.29], [-8.25, 1.63, 26.26], [-9.22, 3.78, 25.47], [-6.04, 0.8, 25.43], [-12.34, 4.24, 46.8], [-2.98, 0.23, 46.8], [-2.04, 5.26, 46.16], [-5.15, 6.41, 46.16], [-2.42, 1.15, 44.92], [-11.77, 3.32, 44.92], [-0.11, 1.19, 44.86], [-3.23, 3.28, 44.86], [-5.44, 6.7, 43.06], [-2.31, 4.97, 43.06], [-2.99, 0.14, 43.06], [-12.33, 4.32, 43.06], [-12.22, 0.83, 40.9], [-2.87, 3.64, 40.9], [-2.25, 1.21, 40.85], [-5.37, 3.26, 40.85], [-2.38, 4.68, 39.05], [-11.73, 6.99, 39.05], [-0.07, 4.85, 39.05], [-3.19, 6.82, 39.06], [-5.37, 3.26, 37.26], [-2.25, 1.21, 37.26], [-2.87, 3.64, 37.21], [-12.21, 0.83, 37.21], [-12.22, 4.43, 35.05], [-2.87, 0.04, 35.05], [-2.25, 4.81, 35.0], [-5.37, 6.86, 35.0], [-2.38, 1.08, 33.21], [-11.73, 3.39, 33.21], [-0.07, 1.25, 33.2], [-3.19, 3.22, 33.21], [-5.37, 6.86, 31.41], [-2.25, 4.81, 31.41], [-2.87, 0.04, 31.36], [-12.21, 4.43, 31.36], [-12.34, 0.72, 29.17], [-2.97, 3.71, 29.18], [-2.35, 1.32, 29.21], [-5.45, 3.18, 29.2], [-2.33, 4.71, 27.36], [-11.7, 6.89, 27.37], [-0.03, 4.76, 27.48], [-3.18, 6.84, 27.3], [-5.02, 2.9, 26.23], [-1.93, 1.57, 26.21], [-2.8, 3.74, 25.45], [-12.22, 0.59, 25.44]], "relaxed_positions_A": [[-6.23, 3.6, 6.96], [-8.31, 2.41, 8.51], [-6.22, 1.2, 9.97], [-8.31, 2.4, 13.29], [-6.23, 1.2, 14.81], [-8.31, 0.0, 16.32], [-6.22, 1.1, 19.62], [-8.3, 7.13, 21.07], [-8.28, 2.32, 22.59], [-8.3, 0.0, 6.96], [-10.39, 6.01, 8.51], [-8.3, 4.8, 9.97], [-10.39, 6.0, 13.29], [-8.31, 4.8, 14.81], [-10.39, 3.6, 16.32], [-8.33, 4.76, 19.63], [-10.39, 3.58, 21.09], [-10.38, 6.01, 22.75], [-2.07, 3.6, 6.96], [-4.16, 2.41, 8.51], [-2.07, 1.2, 9.97], [-4.15, 2.4, 13.29], [-2.08, 1.2, 14.81], [-4.15, 0.0, 16.32], [-2.08, 1.17, 19.69], [-4.17, 7.15, 21.12], [-4.2, 2.35, 22.63], [-4.15, 0.0, 6.96], [-6.23, 6.01, 8.51], [-4.15, 4.8, 9.97], [-6.23, 6.0, 13.29], [-4.15, 4.8, 14.81], [-6.23, 3.6, 16.32], [-4.14, 4.79, 19.65], [-6.24, 3.52, 20.99], [-6.26, 5.88, 22.74], [-10.38, 3.6, 6.96], [-0.0, 2.41, 8.51], [-10.38, 1.2, 9.97], [0.0, 2.4, 13.29], [-10.39, 1.2, 14.81], [-12.46, 0.0, 16.32], [-10.41, 1.17, 19.67], [-0.01, 0.03, 21.14], [-0.04, 2.49, 22.7], [-12.46, 0.0, 6.96], [-2.08, 6.01, 8.51], [-12.46, 4.8, 9.97], [-2.08, 6.0, 13.29], [0.0, 4.8, 14.81], [-2.08, 3.6, 16.32], [-0.0, 4.83, 19.69], [-2.07, 3.61, 21.07], [-2.09, 6.04, 22.8], [-6.13, 4.26, 46.91], [-9.24, 0.25, 46.92], [-8.3, 5.28, 46.27], [-11.41, 6.42, 46.28], [-8.67, 1.17, 45.03], [-5.56, 3.34, 45.03], [-6.37, 1.21, 44.98], [-9.49, 3.3, 44.97], [-11.7, 6.72, 43.17], [-8.57, 4.99, 43.18], [-9.24, 0.16, 43.18], [-6.12, 4.34, 43.17], [-6.01, 0.85, 41.01], [-9.12, 3.66, 41.01], [-8.51, 1.23, 40.97], [-11.62, 3.28, 40.96], [-8.63, 4.7, 39.17], [-5.52, 7.01, 39.17], [-6.33, 4.87, 39.17], [-9.45, 6.83, 39.17], [-11.63, 3.28, 37.37], [-8.5, 1.23, 37.37], [-9.12, 3.65, 37.33], [-6.0, 0.85, 37.32], [-6.01, 4.45, 35.16], [-9.12, 0.06, 35.16], [-8.51, 4.83, 35.12], [-11.62, 6.87, 35.11], [-8.63, 1.1, 33.32], [-5.52, 3.41, 33.32], [-6.33, 1.27, 33.32], [-9.45, 3.24, 33.32], [-11.63, 6.88, 31.52], [-8.5, 4.82, 31.53], [-9.12, 0.06, 31.48], [-6.0, 4.45, 31.47], [-6.11, 0.96, 29.36], [-9.16, 3.81, 29.3], [-8.59, 1.43, 29.43], [-11.59, 2.98, 29.44], [-8.55, 4.83, 27.47], [-5.56, 7.26, 27.44], [-6.3, 5.04, 27.47], [-9.41, 6.93, 27.62], [-11.17, 2.7, 26.25], [-8.47, 1.67, 26.38], [-9.09, 3.95, 25.55], [-6.2, 1.05, 25.56], [-12.36, 4.26, 46.91], [-3.01, 0.25, 46.92], [-2.07, 5.28, 46.27], [-5.18, 6.42, 46.28], [-2.44, 1.17, 45.03], [-11.79, 3.34, 45.03], [-0.14, 1.21, 44.98], [-3.26, 3.3, 44.97], [-5.46, 6.72, 43.17], [-2.34, 4.99, 43.18], [-3.01, 0.16, 43.18], [-12.35, 4.34, 43.17], [-12.24, 0.85, 41.01], [-2.89, 3.66, 41.01], [-2.28, 1.23, 40.97], [-5.39, 3.28, 40.96], [-2.4, 4.7, 39.17], [-11.75, 7.01, 39.17], [-0.1, 4.87, 39.17], [-3.22, 6.83, 39.17], [-5.4, 3.28, 37.37], [-2.27, 1.23, 37.37], [-2.89, 3.65, 37.33], [-12.23, 0.85, 37.32], [-12.24, 4.45, 35.16], [-2.89, 0.06, 35.16], [-2.28, 4.83, 35.12], [-5.39, 6.87, 35.11], [-2.4, 1.1, 33.32], [-11.75, 3.41, 33.32], [-0.1, 1.27, 33.32], [-3.22, 3.24, 33.32], [-5.4, 6.88, 31.52], [-2.27, 4.82, 31.53], [-2.89, 0.06, 31.48], [-12.23, 4.45, 31.47], [-12.4, 0.67, 29.29], [-2.84, 3.68, 29.28], [-2.46, 1.22, 29.22], [-5.33, 3.34, 29.26], [-2.21, 4.76, 27.45], [-11.69, 6.8, 27.51], [0.18, 4.64, 27.51], [-3.31, 6.84, 27.36], [-5.06, 3.15, 26.29], [-1.99, 1.48, 26.28], [-2.75, 3.7, 25.56], [-12.21, 0.56, 25.6]], "largest_force_eV_per_A": 0.077}, "notes_on_the_results": {"warnings": ["The slab of Cs₂O carries a field, by which its levels are put 0.15 eV higher at the interface than in its middle. The values are less sure for that.", "In r²SCAN's narrower gaps the two crystals' bands overlap, so charge that passes between them may make the offsets too small."]}, "run_times": ["structure search with the learned potential PET-MAD and D3 (150 atoms): 239 s on 16 vCPUs (AMD EPYC).", "r²SCAN+rVV10 potentials and edges of a bulk crystal in our DFT code, 2 runs (3 to 12 atoms): 3 to 7 s each on 16 vCPUs (AMD EPYC).", "HSE06 band edges of a bulk crystal in our DFT code, 2 runs (3 to 12 atoms): 13 to 14 s each on 16 vCPUs (AMD EPYC, Intel Xeon).", "r²SCAN+rVV10 relaxation of a slab in our DFT code, 2 runs (96 to 150 atoms): 155 to 2,658 s each on 16 vCPUs (Intel Xeon).", "r²SCAN+rVV10 single point of a slab in our DFT code, 2 runs (96 to 150 atoms): 65 to 490 s each on 16 vCPUs (AMD EPYC, Intel Xeon).", "r²SCAN+rVV10 relaxation of a slab in our DFT code (54 atoms): 107 s on 16 vCPUs (AMD EPYC).", "r²SCAN+rVV10 single point of a slab in our DFT code (54 atoms): 63 s on 16 vCPUs (AMD EPYC)."]}